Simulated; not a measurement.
{"property": "nucleation of a metal on a surface: a small cluster, flat against heaped", "metal": "Ir", "atoms": 4, "substrate": "graphene", "series": ["Ir clusters on graphene, by the number of atoms", "Clusters of 4 atoms on graphene, by the metal", "Clusters of 4 Ir atoms, by the substrate"], "slab": "It's one free-standing layer. Its cell has 50 atoms.", "method": "Plane-wave PAW DFT in our DFT code, with a dipole correction, a 4×4 k-mesh and 0.05 eV of Gaussian smearing, from which the energies are extrapolated to none. r²SCAN+rVV10 (cutoff 570 eV) chose the structures. PBEsol (420 eV) and rev-vdW-DF2 (420 eV) relaxed those again wherever they give a value, with no wider search. Each of these has its own lattice constant. r²SCAN+rVV10 in VASP (600 eV) gives single points on r²SCAN+rVV10's structures, for which two starts of the spins were tried. In our DFT code each final energy had a search for lower electronic states with collinear spins, which doesn't try every magnetic order. There is no spin–orbit, zero-point or thermal term, and no vibrations were calculated. The free atom is in each method's lowest state, which needn't be the real atom's.", "search": "The learned potentials PET-MAD-S v1.6.0 and PET-OMat-S v1.0.0 (with D3) and a third one relaxed 450 random, grown and altered starts, and any that split or came within 4.3 Å of its periodic image was dropped. r²SCAN+rVV10 at 450 eV on a 2×2 k-mesh shifted off Γ began to relax 21 of their low structures, and went on with 7, of which 4 had the full settings. A potential also chose some of the relaxations' steps, but every structure here ends on DFT's own forces (at most 0.06 eV/Å, or 0.08 in the other relaxed methods). In PBEsol the lone adatom is a lower one, at another site or spin than the one that is printed, from a separate search for its diffusion in the same cell. The clusters had no such search, so that is left out of the agreement on the binding's sign.", "definitions": "A cluster is heaped if an atom sits on top of others, or stands over 1.2 Å above one and clearly further from the slab, so an upright one counts. Any other is called flat, and can be tilted, puckered or even three-dimensional. Either may be a saddle. One under which a bond of the slab has parted counts apart, as reacted. Reactions, alloying and defects weren't searched for. But for their difference, the energies are of the lower of flat and heaped, and a positive binding is a gain.", "known_errors": "This method missed our own marks against measurements. In r²SCAN+rVV10, dimers' binding on metals had a median error of 47% (0.09 eV; always guessing the measured median gives 34%), too strong in 6 of 14, with the right sign in 10 of 11 changes over 0.1 eV. Lone atoms' binding, nearly all on metals, had a median error of 26% (0.53 eV; always guessing the measured median gives 15%), too strong in 21 of 26, with the right sign in 48 of 62 changes over 0.1 eV. Whether the flat cluster of six is the lower gave the observed wetting in 50 of 59 pairs, and wrongly said 'wets' in 9 and 'does not wet' in 0, while guessing that metals alone are wetted gets 50. No nitride, silica or passivated face was among these. A search of twice the effort from another seed, on 25 random pairs of this sort, ended over 0.1 eV lower for 8 of 129 structures and as much higher for 1 (by at most 1.2 eV, or 11% of that one's binding against free atoms). It found 6 forms that the first hadn't, and missed 3. With a denser mesh (and a metal one layer thicker) or a wider sheet, the binding per atom of 12 clusters of four against free atoms moved by at most 0.09 eV (2%). Heaped less flat moved by at most 0.11 eV (10% of its mean size), but for one case whose new search missed the lowest heap, by 2.0 eV.", "energies_eV": {"heaped less flat, for the whole cluster (positive if flat is lower)": {"r²SCAN+rVV10": -1.04, "PBEsol": -0.78, "rev-vdW-DF2": -0.85, "r²SCAN+rVV10 in VASP": -1.02}, "binding per atom, against lone adatoms": {"r²SCAN+rVV10": 2.54, "PBEsol": 2.64, "rev-vdW-DF2": 2.54}, "binding of the last atom, against a lone adatom": {"r²SCAN+rVV10": 3.58, "PBEsol": 3.97, "rev-vdW-DF2": 3.78}, "energy per atom over the bulk metal": {"r²SCAN+rVV10": 3.87, "PBEsol": 3.85, "rev-vdW-DF2": 3.65}, "binding per atom, against free atoms": {"r²SCAN+rVV10": 3.71, "PBEsol": 4.52, "rev-vdW-DF2": 4.06, "r²SCAN+rVV10 in VASP": 3.69}, "binding against two clusters, of 2 and 2 atoms": {"r²SCAN+rVV10": 3.77, "PBEsol": 3.81, "rev-vdW-DF2": 3.58}}, "agreement_on_the_sign": {"heaped less flat, for the whole cluster (positive if flat is lower)": "all 3 methods agree", "binding per atom, against lone adatoms": "all 2 methods agree"}, "structures_in_r²SCAN+rVV10": {"surface_cell_ang": [[12.27, 0.0], [6.14, 10.63]], "flat": {"shape": "planar", "raised_atoms": 0, "distances_between_neighbours_ang": [2.37, 2.38, 2.39, 2.4], "each_atom's_nearest_in_the_slab_ang": ["C 2.13", "C 2.14, C 2.38", "C 2.12", "C 2.14, C 2.36"], "heights_over_the_clean_slab's_highest_atom_but_H_ang": [2.23, 2.17, 2.22, 2.16], "largest_move_of_a_slab_atom_but_H_ang": 0.21, "bader_charge_e": 0.45, "atoms'_Hirshfeld_moments_muB": [0.5, 0.4, 0.4, 0.5], "moment_of_the_cell_muB": 2.0, "work_function_eV": 4.51, "binding_within_the_cluster_lifted_off_and_frozen_eV": 13.3, "binding_of_that_frozen_cluster_to_the_slab_eV": 0.51, "distance_to_its_periodic_image_ang": 8.9, "atoms_from_its_middle_ang": ["Ir 0.99 -1.37 0.04", "Ir 1.37 0.97 -0.03", "Ir -0.99 1.37 0.02", "Ir -1.37 -0.97 -0.03"], "nearest_slab_atoms_ang": ["C -1.22 1.38 -2.09", "C 1.24 -1.43 -2.08", "C 1.23 1.39 -2.12", "C -1.22 -1.43 -2.12", "C -2.48 -0.73 -2.11", "C 2.49 0.68 -2.11", "C -1.22 2.83 -2.11", "C 1.24 -2.88 -2.12", "C 0.01 -0.71 -2.39", "C 0.01 0.67 -2.40", "C -2.48 0.69 -2.16", "C 2.50 -0.73 -2.15", "C 1.24 2.83 -2.19", "C -1.23 -2.87 -2.19", "C -3.70 -1.45 -2.16", "C 3.71 1.41 -2.16", "C 0.01 3.53 -2.19", "C 0.00 -3.58 -2.19", "C -2.45 3.53 -2.16"]}, "heaped": {"shape": "planar", "raised_atoms": 2, "distances_between_neighbours_ang": [2.29, 2.33, 2.33, 2.45], "each_atom's_nearest_in_the_slab_ang": ["C 4.46", "C 4.49", "C 2.20, C 2.35, C 2.35", "C 2.20, C 2.33, C 2.35"], "heights_over_the_clean_slab's_highest_atom_but_H_ang": [4.3, 4.3, 1.98, 1.97], "largest_move_of_a_slab_atom_but_H_ang": 0.18, "bader_charge_e": 0.28, "atoms'_Hirshfeld_moments_muB": [0.9, 1.2, 0.2, -0.1], "moment_of_the_cell_muB": 2.0, "work_function_eV": 4.48, "binding_within_the_cluster_lifted_off_and_frozen_eV": 13.39, "binding_of_that_frozen_cluster_to_the_slab_eV": 1.46, "distance_to_its_periodic_image_ang": 10.2, "atoms_from_its_middle_ang": ["Ir 1.02 -0.53 1.16", "Ir -0.98 0.58 1.17", "Ir -1.08 0.58 -1.16", "Ir 1.05 -0.63 -1.17"], "nearest_slab_atoms_ang": ["C 0.61 -0.39 -3.31", "C -0.65 0.33 -3.30", "C 1.83 0.33 -3.15", "C -1.86 -0.39 -3.15", "C 0.60 -1.81 -3.15", "C -0.63 1.75 -3.15", "C 3.07 -0.39 -3.12", "C -3.11 0.33 -3.12", "C -1.87 2.47 -3.13", "C 1.84 -2.52 -3.13", "C 3.06 -1.81 -3.12", "C -3.10 1.75 -3.12", "C 1.82 1.76 -3.17", "C -1.86 -1.82 -3.18", "C 0.61 2.46 -3.18", "C -0.65 -2.52 -3.18"]}}, "lone_adatom": {"binding_against_the_free_atom_eV": {"r²SCAN+rVV10": 1.18, "PBEsol": 1.88, "rev-vdW-DF2": 1.52}, "in_r²SCAN+rVV10": {"each_atom's_nearest_in_the_slab_ang": ["C 2.06, C 2.06"], "heights_over_the_clean_slab's_highest_atom_but_H_ang": [2.18], "largest_move_of_a_slab_atom_but_H_ang": 0.25, "bader_charge_e": 0.1, "atoms'_Hirshfeld_moments_muB": [1.0], "moment_of_the_cell_muB": 1.0, "work_function_eV": 4.16}}, "free_atom's_unpaired_electrons": {"r²SCAN+rVV10": 3.0, "PBEsol": 3.0, "rev-vdW-DF2": 3.0, "r²SCAN+rVV10 in VASP": 3.0}, "bulk_metal_cohesive_energy_eV": {"r²SCAN+rVV10": 7.58, "PBEsol": 8.38, "rev-vdW-DF2": 7.71}, "clean_slab_in_r²SCAN+rVV10": {"work_function_eV": 4.27}, "other_runs": "Those of the lone adatom, the clean slab and the other references are in this pair's record of two atoms, and each smaller cluster's in its own.", "run_times": ["relaxations with a learned potential, and not DFT, 5 runs (54 atoms): 1 to 8 s each on one shared H100.", "search for a cluster's structures on the learned potential PET-MAD-S v1.6.0 (54 atoms): 378 s on 8 vCPUs (AMD EPYC).", "search for a cluster's structures on the learned potential PET-OMat-S v1.0.0 (54 atoms): 190 s on 8 vCPUs (AMD EPYC).", "r²SCAN+rVV10 points of a first look at a cluster, in our DFT code, 9 runs (54 atoms): 153 to 303 s each on 8 vCPUs (AMD EPYC).", "r²SCAN+rVV10 points of a first look at a cluster (first steps chosen on PET-OMat-S v1.0.0, corrected to them), in our DFT code, 7 runs (54 atoms): 130 to 219 s each on 8 vCPUs (AMD EPYC).", "r²SCAN+rVV10 points of a first look at a cluster (first steps chosen on PET-MAD-S v1.6.0, corrected to them), in our DFT code, 5 runs (54 atoms): 114 to 207 s each on 8 vCPUs (AMD EPYC).", "r²SCAN+rVV10 points that relax a cluster, in our DFT code, 4 runs (54 atoms): 43 to 193 s each on 8 vCPUs (AMD EPYC).", "r²SCAN+rVV10 points that relax a cluster (first steps chosen on PET-OMat-S v1.0.0, corrected to them), in our DFT code (54 atoms): 132 s on 8 vCPUs (AMD EPYC).", "r²SCAN+rVV10 points that relax a cluster (first steps chosen on PET-MAD-S v1.6.0, corrected to them), in our DFT code, 2 runs (54 atoms): 225 s each on 8 vCPUs (AMD EPYC).", "r²SCAN+rVV10 points that relax a cluster, with the search for lower states, in our DFT code, 2 runs (54 atoms): 846 to 901 s each on 16 vCPUs (AMD EPYC).", "r²SCAN+rVV10 points that relax a cluster, with the search for lower states (first steps chosen on PET-OMat-S v1.0.0, corrected to them), in our DFT code (54 atoms): 1,373 s on 16 vCPUs (AMD EPYC).", "r²SCAN+rVV10 points that relax a cluster, with the search for lower states (first steps chosen on PET-MAD-S v1.6.0, corrected to them), in our DFT code (54 atoms): 561 s on 16 vCPUs (AMD EPYC).", "PBEsol points that relax a cluster, with the search for lower states, in our DFT code, 2 runs (54 atoms): 175 to 197 s each on 16 vCPUs (AMD EPYC).", "rev-vdW-DF2 points that relax a cluster, with the search for lower states, in our DFT code, 2 runs (54 atoms): 165 to 194 s each on 16 vCPUs (AMD EPYC).", "r²SCAN+rVV10 single points of a cluster lifted off its slab, with the search for lower states, in our DFT code, 2 runs (4 atoms): 204 to 257 s each on 8 vCPUs (AMD EPYC)."]}